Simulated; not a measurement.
{"material": "Pm-3m LaMg(100) on Fm-3m BaS(100)", "family": "metals on semiconductors and insulators", "design": {"substrate": "BaS", "film": "LaMg", "fit": 1}, "method": "One abrupt interface between two stoichiometric slabs in vacuum, at 0 K, with the film strained to the substrate. Indices are on the axes of each space group's standard setting. Each crystal was relaxed beforehand in r²SCAN+rVV10 in VASP. The learned potential PET-MAD ranked its faces and endings, and with D3 chose the arrangement, and but for magnetic metals and some other magnets set the film's thinning and inner displacements and each slab's far face, which DFT holds as they are. r²SCAN+rVV10 in our DFT code (PAW, 480 eV, dipole correction) relaxed up to 6 Å on each side of the interface, and the same atoms of each slab alone, for up to three pairs of endings. The values are those of the pair with the highest work of separation less the cost of its two cuts, which is the potential's less what the bare slabs gain in DFT. Band edges are those of the unstrained bulk crystals in HSE06, plus any spin–orbit shift from r²SCAN in VASP, lined up by the atoms' potentials in each slab's middle, and followed to the interface along any field there.", "check_against_measurements": {"summary": "The barriers were compared with published measurements on 249 pairs, whatever face was measured and with a pair's two barriers related by its measured gap, and were 0.45 eV off for electrons and 0.53 for holes (root mean square), with the largest misses on wide gaps. Their differences between two substrates under one metal beat predicting none, though for electrons only narrowly without the gaps of over 5 eV, but those between two metals on one substrate didn't: they were 0.44 eV off against 0.38, though 70% of those measured at 0.2 eV or more had the right sign. The works were compared with those of 62 pairs, mostly from liquid drops on ceramics or glass and then raised by 28% (the median by which the solid metals' calculated surface energies exceed their liquids' measured surface tensions), and were 0.76 J/m² too high on average, most of all on nitrides, SiC and diamond, and their differences were worse than predicting none (1.04 against 0.54 J/m²). The dipole is unchecked. Where two metals' barriers were calculated to differ by 0.65 eV or more, the measured difference was typically a third of that, so a ranking of metals is the calculation's, and may not hold in real contacts. The 25 electron barriers that were calculated at 0.6 eV or less, with 1.5 eV or more for holes, were 0.5 eV too low on average. About a fifth of the library was added after this comparison: most of its magnets, ordered alloys and semimetals, every crystal of over 24 atoms, and those with Pr, Nd or a noble gas. Eleven electron barriers with those metals, seven of them Cr's, were then 0.77 eV off, or 0.43 without Cr on BN, which was 2.2 eV too low. Three more were stopped unfinished.", "properties": {"electron barrier": {"bar": "missed, with an error in a change of substrate of 0.63 eV, against a bar of 0.40 and 1.31 for predicting no change", "least_change_taken_as_resolved": "0.65 eV"}, "hole barrier": {"bar": "missed, with an error in a change of substrate of 0.80 eV, against a bar of 0.40 and 1.71 for predicting no change", "least_change_taken_as_resolved": "0.8 eV"}}, "failed": {"a barrier's change between two metals on one substrate": "an error of 0.44 eV, against a bar of 0.40 and 0.38 for predicting no change", "work of separation": "an error in a change of 1.04 J/m², against a bar of 0.45 and 0.54 for predicting no change"}}, "known_limit": "Against measurements of liquid metals on crystals with a gap, this method's works of separation did worse than predicting no change. They are those of ideal, clean faces, and can be many times the measured ones, above all on diamond, SiC and nitrides. Our DFT code often warns that a k-mesh, which is shifted off Γ, lacks the crystal's symmetry. For 107 bulk crystals with that warning, the HSE06 gaps were within 0.1 eV of VASP's. Its effect on the slabs is untested.", "warnings": ["Nothing tests how far the two crystals would react in time, or whether this interface could be grown. Other faces, endings or oxygen contents can give very different values."], "caution": "Some of these results are doubtful; see the notes after them.", "substrate": {"formula": "BaS", "space_group": "Fm-3m", "lattice_lengths_A": [6.388, 6.388, 6.388], "face": "(100)", "cells_in_the_ending": 1, "outer_planes_before_relaxing": "BaS, BaS at 3.2 Å", "on_the_relaxed_bare_face": "each element's outermost atom lies at a depth of 0.0 Å for Ba and 0.0 Å for S", "hse06_gap_eV": 3.07, "r2scan_rvv10_gap_without_spin_orbit_coupling_eV": 2.5, "spin_orbit_coupling_included": true, "bare_ionisation_energy_eV": 4.93, "bare_electron_affinity_eV": 1.86}, "film": {"formula": "LaMg", "space_group": "Pm-3m", "lattice_lengths_A": [3.963, 3.963, 3.963], "face": "(100)", "cells_in_the_ending": 1, "outer_planes_before_relaxing": "La, Mg at 2.0 Å", "on_the_relaxed_bare_face": "each element's outermost atom lies at a depth of 0.0 Å for La and 1.8 Å for Mg", "note": "The lattice lengths are the unstrained crystal's, and the bare levels the strained film's.", "bare_work_function_eV": 2.54}, "fit": "5 cells of LaMg(100) on 4 of BaS(100), with [02-1] along [011], in 81.6 Å² and 78 atoms; the film is strained by +1.9% and +1.9% in the plane and −3.1% along its normal", "values": {"electron_barrier_eV": 0.15, "hole_barrier_eV": 2.92, "work_of_separation_J_per_m2": 0.73, "shortest_distance_across_A": 2.92, "interface_dipole_eV": 0.53}, "standard_errors": {"electron_barrier_eV": 0.2, "hole_barrier_eV": 0.2, "interface_dipole_eV": 0.2}, "definitions": {"electron_barrier_eV": "The substrate's conduction edge less the Fermi level.", "hole_barrier_eV": "The Fermi level less the substrate's valence edge.", "work_of_separation_J_per_m2": "The energy to part the interface into two relaxed slabs, with the film still strained.", "shortest_distance_across_A": "The shortest distance between an atom of the substrate and one of the film.", "interface_dipole_eV": "How far joining raises the film's levels against the substrate's, from where a common vacuum level puts them.", "standard_errors": "Rough allowances for tied endings, a field in a slab, charge in r²SCAN's bands or a semimetal's gap on the k-mesh. They aren't statistical, and leave out the method's own error."}, "search": ["the learned potential PET-MAD, with D3's dispersion, relaxed 32 placings of 2 pairs of endings, and has a work of separation of 0.77 J/m² for this one", "BaS ends, before relaxing and in one cell of its face, in BaS, BaS at 3.2 Å", "LaMg ends, before relaxing and in one cell of its face, in La, Mg at 2.0 Å"], "other_endings": ["in the same DFT with LaMg ending in Mg, La at 2.0 Å, which ranks 0.12 J/m² behind: electron barrier 0.26 eV, hole barrier 2.80 eV, dipole +1.44 eV and work of separation 0.61 J/m², with a bare work function of 3.57 eV for LaMg and Mg–S nearest across (its joined cell's furthest atom, of Mg, moved 1.06 Å; less sure, for charge in r²SCAN's own bands and a slab that may have changed form)"], "bonding": "shortest distance across 2.92 Å (La–S, the film's atom first); contacts within 1.17 times their covalent radii and 0.7 Å of both atoms' shortest: La–S 4.9 per nm² at 2.92–2.93 Å, La–Ba 1.2 per nm² at 3.70 Å", "structure": {"cell_A": [[9.034, 0.0, 0.0], [0.0, 9.034, 0.0], [0.0, 0.0, 43.2]], "symbols": "Ba S Ba S Ba S Ba S Ba S Ba S Ba S Ba S Ba S Ba S Ba S Ba S Ba S Ba S Ba S Ba S Ba S Ba S Ba S Ba S Ba S Ba S Ba S Ba S Mg La Mg La Mg La Mg La Mg La Mg La Mg La Mg La Mg La Mg La Mg La Mg La Mg La Mg La Mg La", "substrate_atoms": 48, "positions_from_the_learned_potential_A": [[2.26, 2.26, 7.34], [0.0, 0.0, 7.35], [0.0, 0.0, 10.48], [2.26, 2.26, 10.48], [2.26, 2.26, 13.69], [0.0, 0.0, 13.69], [0.0, 0.0, 16.89], [2.26, 2.26, 16.89], [2.26, 2.26, 20.05], [9.03, 9.03, 20.11], [9.03, 9.03, 23.17], [2.28, 2.31, 23.34], [2.26, 6.78, 7.34], [0.0, 4.52, 7.35], [0.0, 4.52, 10.48], [2.26, 6.78, 10.48], [2.26, 6.78, 13.69], [-0.0, 4.52, 13.69], [-0.0, 4.52, 16.89], [2.26, 6.78, 16.89], [2.26, 6.77, 20.05], [9.03, 4.51, 20.11], [9.03, 4.51, 23.23], [2.19, 6.79, 23.33], [6.78, 2.26, 7.34], [4.52, 0.0, 7.35], [4.52, 0.0, 10.48], [6.78, 2.26, 10.48], [6.78, 2.26, 13.69], [4.52, -0.0, 13.69], [4.52, -0.0, 16.89], [6.78, 2.26, 16.89], [6.78, 2.25, 20.05], [4.51, 9.03, 20.13], [4.51, 9.03, 23.27], [6.83, 2.23, 23.33], [6.78, 6.78, 7.34], [4.52, 4.52, 7.35], [4.52, 4.52, 10.48], [6.78, 6.78, 10.48], [6.78, 6.78, 13.69], [4.52, 4.52, 13.69], [4.52, 4.52, 16.89], [6.78, 6.78, 16.89], [6.77, 6.77, 20.05], [4.51, 4.51, 20.1], [4.52, 4.51, 23.17], [6.75, 6.71, 23.33], [7.23, 8.12, 35.86], [8.13, 1.8, 33.95], [7.23, 8.13, 32.03], [8.02, 1.92, 30.1], [7.61, 8.24, 28.23], [7.47, 1.98, 26.17], [0.0, 4.51, 35.86], [0.9, 7.22, 33.95], [0.0, 4.52, 32.03], [1.01, 7.09, 30.1], [9.03, 4.5, 27.92], [1.54, 7.03, 26.18], [3.61, 6.31, 35.86], [4.52, 9.02, 33.95], [3.62, 6.32, 32.03], [4.52, 0.0, 30.12], [3.75, 5.95, 28.23], [4.51, 0.01, 27.15], [5.42, 2.7, 35.86], [6.32, 5.41, 33.95], [5.42, 2.71, 32.03], [6.46, 5.53, 30.1], [5.31, 3.1, 28.24], [6.52, 6.05, 26.17], [1.81, 0.89, 35.86], [2.71, 3.6, 33.95], [1.81, 0.9, 32.03], [2.58, 3.5, 30.1], [1.42, 0.78, 28.23], [2.53, 2.96, 26.18]], "relaxed_positions_A": [[2.26, 2.26, 7.34], [0.0, 0.0, 7.35], [0.0, 0.0, 10.48], [2.26, 2.26, 10.48], [2.26, 2.26, 13.69], [0.0, 0.0, 13.69], [0.0, 0.0, 16.89], [2.26, 2.26, 16.89], [2.26, 2.25, 20.07], [9.03, 9.03, 20.1], [9.03, 9.03, 23.23], [2.28, 2.32, 23.3], [2.26, 6.78, 7.34], [0.0, 4.52, 7.35], [0.0, 4.52, 10.48], [2.26, 6.78, 10.48], [2.26, 6.78, 13.69], [0.0, 4.52, 13.69], [0.0, 4.52, 16.89], [2.26, 6.78, 16.89], [2.26, 6.78, 20.07], [9.03, 4.51, 20.04], [9.03, 4.51, 23.11], [2.19, 6.79, 23.31], [6.78, 2.26, 7.34], [4.52, 0.0, 7.35], [4.52, 0.0, 10.48], [6.78, 2.26, 10.48], [6.78, 2.26, 13.69], [4.52, 0.0, 13.69], [4.52, 0.0, 16.89], [6.78, 2.26, 16.89], [6.77, 2.25, 20.07], [4.52, 9.03, 20.14], [4.52, 9.03, 23.27], [6.84, 2.24, 23.3], [6.78, 6.78, 7.34], [4.52, 4.52, 7.35], [4.52, 4.52, 10.48], [6.78, 6.78, 10.48], [6.78, 6.78, 13.69], [4.52, 4.52, 13.69], [4.52, 4.52, 16.89], [6.78, 6.78, 16.89], [6.77, 6.77, 20.07], [4.52, 4.51, 20.1], [4.52, 4.51, 23.23], [6.76, 6.7, 23.31], [7.23, 8.12, 35.88], [8.13, 1.79, 33.97], [7.23, 8.12, 32.05], [8.03, 1.92, 30.14], [7.59, 8.25, 28.24], [7.52, 2.04, 26.14], [-0.0, 4.5, 35.88], [0.9, 7.21, 33.97], [0.0, 4.51, 32.05], [1.01, 7.09, 30.14], [9.03, 4.51, 28.04], [1.51, 6.98, 26.14], [3.61, 6.31, 35.88], [4.51, 9.02, 33.97], [3.62, 6.32, 32.05], [4.52, -0.01, 30.03], [3.74, 5.95, 28.24], [4.52, -0.01, 26.97], [5.42, 2.7, 35.88], [6.32, 5.41, 33.97], [5.42, 2.7, 32.05], [6.45, 5.52, 30.14], [5.29, 3.07, 28.24], [6.57, 6.02, 26.14], [1.81, 0.89, 35.88], [2.71, 3.6, 33.97], [1.81, 0.9, 32.05], [2.59, 3.5, 30.14], [1.45, 0.77, 28.24], [2.47, 3.0, 26.14]], "largest_force_eV_per_A": 0.054}, "notes_on_the_results": {"warnings": ["The Fermi level has reached r²SCAN's own conduction band, whose carriers hold it back, so the barriers are less sure. The edges are read just behind the relaxed atoms.", "In the joined cell, through much of the slab of LaMg, some distances between neighbours have changed by about 0.4 Å beyond any strain, so it may no longer have the structure that is named."]}, "run_times": ["structure search with the learned potential PET-MAD and D3 (78 atoms): 82 s on 16 vCPUs (Intel Xeon).", "r²SCAN+rVV10 potentials and edges of a bulk crystal in our DFT code (2 atoms): 5 s on 16 vCPUs (AMD EPYC).", "HSE06 band edges of a bulk crystal in our DFT code (2 atoms): 8 s on 16 vCPUs (AMD EPYC).", "r²SCAN+rVV10 relaxation of a slab in our DFT code, 3 runs (48 to 78 atoms): 21 to 129 s each on 16 vCPUs (AMD EPYC).", "r²SCAN+rVV10 single point of a slab in our DFT code, 3 runs (48 to 78 atoms): 58 to 173 s each on 16 vCPUs (AMD EPYC).", "r²SCAN+rVV10 relaxation of a slab in our DFT code, 2 runs (30 atoms): 48 to 97 s each on 16 vCPUs (AMD EPYC).", "r²SCAN+rVV10 single point of a slab in our DFT code, 2 runs (30 atoms): 75 to 100 s each on 16 vCPUs (AMD EPYC)."]}